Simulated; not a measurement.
{"property": "migration barrier, by several methods", "host": "HfO2", "host_structure": "monoclinic", "defect": "vacancy of O", "charge": 2, "unpaired_electrons": 0, "definition": "One hop of an atom of O into the fully charged vacancy, over the third shortest distance between two sites of that element (in r²SCAN's perfect crystal, 2.65 Å), counted from the lower of its two ends. It had one elastic band, and no other path or form was sought, so it needn't be the barrier to long-range diffusion. That charge needn't be the stable one. This hop joins two 4-fold coordinated sites. That element also has another sort of site, where the vacancy's energy isn't compared here.", "in_every_method": "The structures are r²SCAN's, in fixed supercells on the host's r²SCAN lattice, and the other methods' values are at those. A method shares the doubts of those that it builds on. There is no zero-point, thermal or spin–orbit term, and the two functionals have no added dispersion term. The supercells have no spin polarisation. A charged cell has a uniform background, and no correction, which would nearly cancel in a barrier.", "check_against_measurements": "The measured barriers were in cubic halides, LiH, MgO and SrTiO₃, and all but one were under 1 eV, so they say little of other oxides, nitrides or higher charges, whose errors may be several times as large.", "methods": [{"method": "r²SCAN", "program": "dft", "how": "Plane-wave PAW DFT at 520 eV, in 240 sites. The structures were relaxed with Γ alone, and the value is from single points with one mean-value k-point.", "known_error": "It missed 18 measured barriers of vacancies in simple salts and oxides by 0.10 eV on average (at worst 0.34 too low).", "barrier_eV": 0.88, "energies_of_the_band's_images_as_relaxed_eV": [0.0, 0.23, 0.67, 0.88, 0.64, 0.25, 0.0]}, {"method": "HSE06", "program": "dft", "how": "r²SCAN's value, plus the change from r²SCAN to HSE06 in self-consistent single points, in 96 sites at 520 eV with 2×2×2 k-points.", "known_error": "It missed 18 measured barriers of vacancies in simple salts and oxides by 0.12 eV on average (at worst 0.38 too low).", "barrier_eV": 0.87}, {"method": "RPA+ on r²SCAN's orbitals", "program": "dft", "how": "r²SCAN's value, plus the change from r²SCAN to exact exchange with random-phase correlation and a local short-range correction, evaluated once on r²SCAN's orbitals. That is for the whole cell of 96 sites at 500 eV, without the cores' correlation, at the one k-point (½, ½, 0).", "known_error": "It missed 18 measured barriers of vacancies in simple salts and oxides by 0.09 eV on average (at worst 0.33 too low). Another k-point moved its change by up to 0.24 eV in a test with a small gap, and by 0.03 or less in four others.", "barrier_eV": 0.92, "each_run_with_its_scf": ["63.1 minutes on 60 vCPUs, with 38 GiB", "52.1 minutes on 60 vCPUs, with 38 GiB"]}, {"method": "RPA+ on HSE06's orbitals", "program": "dft", "how": "HSE06's value, plus the change from HSE06 to exact exchange with random-phase correlation and a local short-range correction, evaluated once on HSE06's orbitals. That is for the whole cell of 96 sites at 500 eV, without the cores' correlation, at the one k-point (½, ½, 0).", "known_error": "It missed 18 measured barriers of vacancies in simple salts and oxides by 0.09 eV on average (at worst 0.34 too low). Other k-points moved its change by up to 0.05 eV in five hops in Si and Ge.", "barrier_eV": 0.93, "each_run_with_its_scf": ["80.8 minutes on 60 vCPUs, with 60 GiB", "70.0 minutes on 60 vCPUs, with 60 GiB"]}, {"method": "CCSD(T) embedded in RPA+", "program": "dft", "how": "The value in RPA+ on HSE06's orbitals, plus the change when coupled cluster with singles, doubles and perturbative triples replaces it for 96 electrons on and around 1 O and 4 Hf, in the same cell and at the same k-point. It keeps about 8 to 11 virtual natural orbitals for each occupied one, with an MP2 correction for more. The rest of the crystal stays in RPA+.", "known_error": "It missed 18 measured barriers of vacancies in simple salts and oxides by 0.09 eV on average (at worst 0.34 too low). A larger region or more virtual orbitals moved it by up to 0.03 eV in five simple closed-shell hops.", "barrier_eV": 0.94, "each_run_with_its_scf_and_rpa": ["260.8 minutes on 60 vCPUs, with 77 GiB", "278.5 minutes on 60 vCPUs, with 77 GiB"]}], "warnings_in_those_runs": {"correlation_precision": "With these settings, the correlated method runs partly below double precision."}, "structures": {"about": "r²SCAN's places in the smaller cell, in Å, of the atoms near the change, at the minimum and then at the saddle, where like atoms are paired by nearness. A star marks CCSD(T)'s region.", "unit_cell_ang": [[5.114, 0.0, 0.0], [0.0, 5.182, 0.0], [-0.871, 0.0, 5.223]], "supercell_ang": [[-1.741, 0.0, 10.446], [9.357, 0.0, 5.223], [-0.871, 10.363, 5.223]], "atoms": ["O* 0.00 0.00 0.00 → 0.36 -0.10 -1.12", "Hf* 1.12 1.65 -0.89 → 1.17 1.68 -0.98", "Hf* -1.32 -1.12 -1.41 → -1.29 -1.13 -1.49", "Hf* 0.61 -1.47 1.56 → 0.66 -1.55 1.65", "Hf* -1.62 1.13 1.12 → -1.76 1.21 1.18", "O -2.38 0.46 -0.74 → -2.32 0.44 -0.65", "O -0.55 -2.53 -0.05 → -0.55 -2.42 0.01", "O 2.75 0.47 -0.76 → 2.90 0.57 -0.78", "O -0.53 2.71 -0.04 → -0.53 2.60 -0.02", "O -0.47 0.08 2.75 → -0.45 0.08 2.64", "O 2.20 -2.09 -1.80 → 2.26 -2.16 -1.81", "O -0.07 -2.47 -2.68 → -0.09 -2.55 -2.68", "O 2.32 -0.36 1.84 → 2.31 -0.37 1.81", "O 0.03 2.21 -2.65 → -0.02 2.43 -2.69", "O 1.82 2.27 0.90 → 1.80 2.22 0.89", "O -1.72 -0.37 -3.29 → -1.77 -0.37 -3.35", "Hf 1.57 -1.58 -3.75 → 1.54 -1.57 -3.69"]}, "run_times": ["r²SCAN relaxation of the crystal, in the DFT code (12 atoms): 32 s on 16 vCPUs (AMD EPYC).", "r²SCAN relaxation, in the DFT code, 4 runs (95 to 239 atoms): 30 to 88 s each on 16 vCPUs (AMD EPYC).", "r²SCAN elastic band, in the DFT code, 2 runs (95 to 239 atoms): 77 to 170 s each on 32 vCPUs (AMD EPYC).", "r²SCAN single point, in the DFT code, 4 runs (95 to 239 atoms): 42 to 93 s each on 16 vCPUs (AMD EPYC).", "HSE06 single point, in the DFT code, 2 runs (95 atoms): 213 to 248 s each on 16 vCPUs (AMD EPYC).", "RPA+ single point on r²SCAN's orbitals, in the DFT code, 2 runs (95 atoms): 3,126 to 3,788 s each on 60 vCPUs (Intel Xeon).", "RPA+ single point on HSE06's orbitals, in the DFT code, 2 runs (95 atoms): 4,203 to 4,847 s each on 60 vCPUs (Intel Xeon).", "CCSD(T) within RPA+ single point on HSE06's orbitals, in the DFT code, 2 runs (95 atoms): 15,651 to 16,713 s each on 60 vCPUs (Intel Xeon)."]}